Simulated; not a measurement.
{"material": "Pmmn Cu₃Al(100) on F-43m BN(111)B", "family": "metals on semiconductors and insulators", "design": {"substrate": "BN F-43m", "film": "Cu3Al", "fit": 1}, "method": "One abrupt interface between two stoichiometric slabs in vacuum, at 0 K, with the film strained to the substrate. Indices are on the axes of each space group's standard setting. Each crystal was relaxed beforehand in r²SCAN+rVV10 in VASP. The learned potential PET-MAD ranked its faces and endings, and with D3 chose the arrangement, and but for magnetic metals and some other magnets set the film's thinning and inner displacements and each slab's far face, which DFT holds as they are. r²SCAN+rVV10 in our DFT code (PAW, 480 eV, dipole correction) relaxed up to 6 Å on each side of the interface, and the same atoms of each slab alone, for up to three pairs of endings. The values are those of the pair whose joined cell has the lowest energy in that DFT, once their unlike far faces are allowed for. The joined cells have the same atoms, and what one far face costs more than another is taken from single points of the same method, on slabs as wide as one repeat of the ending, which have those far faces, as the potential relaxed them, under the same top. Band edges are those of the unstrained bulk crystals in HSE06, plus any spin–orbit shift, lined up by the atoms' potentials in each slab's middle, and followed to the interface along any field there.", "check_against_measurements": {"summary": "The barriers were compared with published measurements on 249 pairs, whatever face was measured and with a pair's two barriers related by its measured gap, and were 0.45 eV off for electrons and 0.53 for holes (root mean square), with the largest misses on wide gaps. Their differences between two substrates under one metal beat predicting none, though for electrons only narrowly without the gaps of over 5 eV, but those between two metals on one substrate didn't: they were 0.44 eV off against 0.38, though 70% of those measured at 0.2 eV or more had the right sign. The works were compared with those of 62 pairs, mostly from liquid drops on ceramics or glass and then raised by 28% (the median by which the solid metals' calculated surface energies exceed their liquids' measured surface tensions), and were 0.76 J/m² too high on average, most of all on nitrides, SiC and diamond, and their differences were worse than predicting none (1.04 against 0.54 J/m²). The dipole is unchecked. Where two metals' barriers were calculated to differ by 0.65 eV or more, the measured difference was typically a third of that, so a ranking of metals is the calculation's, and may not hold in real contacts. The 25 electron barriers that were calculated at 0.6 eV or less, with 1.5 eV or more for holes, were 0.5 eV too low on average. About a fifth of the library was added after this comparison: most of its magnets, ordered alloys and semimetals, every crystal of over 24 atoms, and those with Pr, Nd or a noble gas. Eleven electron barriers with those metals, seven of them Cr's, were then 0.77 eV off, or 0.43 without Cr on BN, which was 2.2 eV too low. Three more were stopped unfinished.", "properties": {"electron barrier": {"bar": "missed, with an error in a change of substrate of 0.63 eV, against a bar of 0.40 and 1.31 for predicting no change", "least_change_taken_as_resolved": "0.65 eV"}, "hole barrier": {"bar": "missed, with an error in a change of substrate of 0.80 eV, against a bar of 0.40 and 1.71 for predicting no change", "least_change_taken_as_resolved": "0.8 eV"}}, "failed": {"a barrier's change between two metals on one substrate": "an error of 0.44 eV, against a bar of 0.40 and 0.38 for predicting no change", "work of separation": "an error in a change of 1.04 J/m², against a bar of 0.45 and 0.54 for predicting no change"}}, "known_limit": "Against measurements of liquid metals on crystals with a gap, this method's works of separation did worse than predicting no change. They are those of ideal, clean faces, and can be many times the measured ones, above all on diamond, SiC and nitrides. Our DFT code often warns that a k-mesh, which is shifted off Γ, lacks the crystal's symmetry. For 107 bulk crystals with that warning, the HSE06 gaps were within 0.1 eV of VASP's. Its effect on the slabs is untested.", "warnings": ["Nothing tests how far the two crystals would react in time, or whether this interface could be grown. Other faces, endings or oxygen contents can give very different values."], "caution": "Some of these results are doubtful; see the notes after them.", "substrate": {"formula": "BN", "space_group": "F-43m", "lattice_lengths_A": [3.611, 3.611, 3.611], "face": "(111)B", "cells_in_the_ending": 4, "outer_planes_before_relaxing": "N₃, B₄ at 0.5 Å, N₄ at 2.1 Å, B₄ at 2.6 Å", "on_the_relaxed_bare_face": "each element's outermost atom lies at a depth of 0.0 Å for N and 0.5 Å for B", "hse06_gap_eV": 5.79, "r2scan_rvv10_gap_without_spin_orbit_coupling_eV": 4.96, "spin_orbit_coupling_included": false, "bare_ionisation_energy_eV": 9.05, "bare_electron_affinity_eV": 3.25}, "film": {"formula": "Cu3Al", "space_group": "Pmmn", "lattice_lengths_A": [4.175, 5.096, 4.498], "face": "(100)", "cells_in_the_ending": 1, "outer_planes_before_relaxing": "Cu₃Al, Cu₃Al at 2.1 Å", "on_the_relaxed_bare_face": "each element's outermost atom lies at a depth of 0.0 Å for Al and 0.1 Å for Cu", "note": "The lattice lengths are the unstrained crystal's, and the bare levels the strained film's.", "bare_work_function_eV": 4.92}, "fit": "2 cells of Cu₃Al(100) on 8 of BN(111)B, with [010] along [10-1], in 45.2 Å² and 192 atoms; the film is strained by +0.2% and −1.7% in the plane and +0.5% along its normal", "values": {"electron_barrier_eV": 3.22, "hole_barrier_eV": 2.57, "work_of_separation_J_per_m2": 2.51, "shortest_distance_across_A": 1.93, "interface_dipole_eV": -1.56}, "standard_errors": {"electron_barrier_eV": 0.13, "hole_barrier_eV": 0.13, "interface_dipole_eV": 0.13}, "definitions": {"electron_barrier_eV": "The substrate's conduction edge less the Fermi level.", "hole_barrier_eV": "The Fermi level less the substrate's valence edge.", "work_of_separation_J_per_m2": "The energy to part the interface into two relaxed slabs, with the film still strained.", "shortest_distance_across_A": "The shortest distance between an atom of the substrate and one of the film.", "interface_dipole_eV": "How far joining raises the film's levels against the substrate's, from where a common vacuum level puts them.", "standard_errors": "Rough allowances for tied endings, a field in a slab, charge in r²SCAN's bands or a semimetal's gap on the k-mesh. They aren't statistical, and leave out the method's own error."}, "search": ["the learned potential PET-MAD, with D3's dispersion, relaxed 32 placings of 2 pairs of endings, and has a work of separation of 2.37 J/m² for this one", "BN(111)B is made neutral by a partly filled outer plane, and ends, before relaxing and in 4 cells of its face, in N₃, B₄ at 0.5 Å, N₄ at 2.1 Å, B₄ at 2.6 Å", "Cu₃Al ends, before relaxing and in one cell of its face, in Cu₃Al, Cu₃Al at 2.1 Å"], "other_endings": ["in the same DFT with BN ending in B, N₄ at 1.6 Å, B₄ at 2.1 Å, which ranks 0.18 J/m² behind: electron barrier 3.96 eV, hole barrier 1.83 eV, dipole −0.06 eV and work of separation 2.24 J/m², with a bare ionisation energy of 6.81 eV for BN and Cu–B nearest across (its joined cell's furthest atom, of B, moved 2.12 Å; less sure, for a field in a slab, states deep in a bare slab's gap, a rearranged joined cell, a rearranged bare slab and an unsettled relaxation)"], "bonding": "shortest distance across 1.93 Å (Al–N, the film's atom first); contacts within 1.17 times their covalent radii and 0.7 Å of both atoms' shortest: Al–N 4.4 per nm² at 1.93 Å, Cu–N 8.9 per nm² at 2.00 Å", "structure": {"cell_A": [[5.106, 0.0, 0.0], [0.0, 8.844, 0.0], [0.0, 0.0, 44.8]], "symbols": "N B B B B N N N N B B B B N N N N B B B B N N N N B B B B N N N N B B B B N N N N B B B B N N N N B B B B N N N N B B B B N N N N B B B B N N N N B B B B N N N N B B B B N N N N B B B B N N N N B B B B N N N N B B B B N N N N B B B B N N N N B B B B N N N N B B B B N N N N B B B B N N N Cu Cu Cu Al Cu Cu Cu Al Cu Cu Cu Al Cu Cu Cu Al Cu Cu Cu Al Cu Cu Cu Al Cu Cu Cu Al Cu Cu Cu Al Cu Cu Cu Al Cu Cu Cu Al Cu Cu Cu Al Cu Cu Cu Al", "substrate_atoms": 144, "positions_from_the_learned_potential_A": [[2.56, 1.48, 7.05], [0.0, 2.95, 8.38], [1.48, 0.86, 8.13], [2.56, 2.72, 8.13], [3.63, 0.86, 8.14], [2.55, 1.48, 9.05], [1.26, 3.68, 8.52], [0.0, 1.5, 8.52], [3.85, 3.68, 8.52], [1.28, 3.69, 10.28], [2.56, 1.48, 10.45], [3.84, 3.69, 10.28], [0.0, 1.48, 10.28], [3.85, 2.22, 10.84], [0.0, 8.84, 10.75], [1.26, 2.22, 10.84], [2.56, 8.83, 10.84], [0.0, 0.0, 12.4], [3.83, 2.21, 12.4], [2.55, -0.0, 12.4], [1.28, 2.21, 12.4], [0.0, 2.95, 12.92], [1.28, 0.74, 12.92], [2.55, 2.95, 12.92], [3.83, 0.74, 12.92], [1.28, 0.74, 14.48], [0.0, 2.95, 14.48], [3.83, 0.74, 14.48], [2.55, 2.95, 14.48], [1.28, 3.68, 15.0], [2.55, 1.47, 15.0], [3.83, 3.68, 15.0], [0.0, 1.47, 15.0], [2.55, 1.47, 16.57], [1.28, 3.68, 16.57], [0.0, 1.47, 16.57], [3.83, 3.68, 16.57], [0.0, 0.0, 17.09], [3.83, 2.21, 17.09], [2.55, -0.0, 17.09], [1.28, 2.21, 17.09], [3.83, 2.21, 18.65], [2.55, 4.42, 18.65], [1.28, 2.21, 18.65], [5.11, 4.42, 18.65], [1.28, 0.74, 19.17], [0.0, 2.95, 19.17], [3.83, 0.74, 19.17], [2.55, 2.95, 19.17], [5.11, 2.95, 20.73], [1.28, 0.74, 20.73], [2.55, 2.95, 20.73], [3.83, 0.74, 20.73], [2.55, 1.47, 21.26], [1.28, 3.68, 21.26], [0.0, 1.47, 21.26], [3.83, 3.68, 21.26], [1.28, 3.69, 22.81], [2.55, 1.47, 22.81], [3.83, 3.69, 22.81], [5.11, 1.47, 22.81], [3.84, 2.22, 23.34], [2.55, 4.42, 23.31], [1.26, 2.22, 23.34], [0.0, 4.4, 23.34], [5.1, 8.84, 24.88], [3.72, 2.15, 24.87], [5.11, 4.52, 24.87], [1.36, 2.17, 24.88], [1.27, 0.74, 25.38], [2.56, 2.96, 25.37], [3.83, 0.73, 25.37], [0.0, 5.9, 7.05], [2.56, 7.37, 8.38], [4.03, 5.28, 8.13], [0.01, 7.14, 8.13], [1.07, 5.28, 8.14], [0.0, 5.9, 9.05], [3.82, 8.1, 8.52], [2.55, 5.92, 8.52], [1.3, 8.1, 8.52], [3.83, 8.11, 10.28], [0.0, 5.9, 10.45], [1.28, 8.11, 10.28], [2.55, 5.9, 10.28], [1.3, 6.65, 10.84], [2.56, 4.42, 10.75], [3.81, 6.64, 10.84], [0.01, 4.4, 10.84], [2.55, 4.42, 12.4], [1.28, 6.63, 12.4], [5.11, 4.42, 12.4], [3.83, 6.63, 12.4], [2.55, 7.37, 12.92], [3.83, 5.16, 12.92], [5.11, 7.37, 12.92], [1.28, 5.16, 12.92], [3.83, 5.16, 14.48], [2.55, 7.37, 14.48], [1.28, 5.16, 14.48], [5.11, 7.37, 14.48], [3.83, 8.11, 15.0], [0.0, 5.9, 15.0], [1.28, 8.11, 15.0], [2.55, 5.9, 15.0], [5.11, 5.9, 16.57], [3.83, 8.11, 16.57], [2.55, 5.9, 16.57], [1.28, 8.11, 16.57], [2.55, 4.42, 17.09], [1.28, 6.63, 17.09], [5.11, 4.42, 17.09], [3.83, 6.63, 17.09], [1.28, 6.63, 18.65], [0.0, 8.84, 18.65], [3.83, 6.63, 18.65], [2.55, 8.84, 18.65], [3.83, 5.16, 19.17], [2.55, 7.37, 19.17], [1.28, 5.16, 19.17], [5.11, 7.37, 19.17], [2.55, 7.37, 20.73], [3.83, 5.16, 20.73], [5.11, 7.37, 20.73], [1.28, 5.16, 20.73], [5.11, 5.9, 21.26], [3.83, 8.11, 21.26], [2.55, 5.9, 21.26], [1.28, 8.11, 21.26], [3.83, 8.11, 22.81], [0.0, 5.9, 22.81], [1.27, 8.11, 22.8], [2.55, 5.89, 22.81], [1.29, 6.64, 23.34], [5.11, 0.0, 23.31], [3.81, 6.64, 23.34], [2.55, 8.83, 23.34], [2.57, 4.42, 24.88], [1.19, 6.6, 24.87], [2.55, 0.1, 24.87], [3.94, 6.57, 24.87], [3.83, 5.15, 25.37], [5.1, 7.38, 25.37], [1.29, 5.16, 25.38], [1.28, 8.11, 37.65], [0.01, 5.9, 37.66], [2.56, 5.9, 37.65], [3.84, 8.11, 37.75], [3.83, 5.16, 35.57], [5.1, 7.38, 35.57], [2.56, 7.38, 35.57], [1.28, 5.17, 35.58], [1.28, 8.11, 33.49], [0.01, 5.9, 33.49], [2.56, 5.9, 33.49], [3.83, 8.11, 33.49], [3.83, 5.17, 31.42], [0.01, 7.38, 31.42], [2.56, 7.37, 31.4], [1.28, 5.17, 31.4], [1.3, 8.1, 29.31], [5.11, 5.91, 29.35], [2.56, 5.92, 29.31], [3.83, 8.1, 29.34], [3.83, 5.18, 27.37], [0.03, 7.38, 27.37], [2.6, 7.39, 27.09], [1.28, 5.19, 27.31], [1.28, 3.68, 37.65], [0.01, 1.47, 37.66], [2.56, 1.47, 37.65], [3.84, 3.69, 37.75], [3.83, 0.74, 35.57], [5.1, 2.95, 35.57], [2.56, 2.96, 35.57], [1.28, 0.75, 35.58], [1.28, 3.69, 33.49], [0.01, 1.48, 33.49], [2.56, 1.48, 33.49], [3.83, 3.68, 33.49], [3.84, 0.75, 31.42], [0.01, 2.95, 31.4], [2.56, 2.95, 31.42], [1.28, 0.75, 31.4], [1.26, 3.68, 29.31], [0.01, 1.5, 29.31], [2.56, 1.49, 29.35], [3.84, 3.68, 29.34], [3.83, 0.76, 27.37], [5.07, 2.97, 27.09], [2.53, 2.96, 27.37], [1.28, 0.76, 27.31]], "relaxed_positions_A": [[2.56, 1.48, 7.05], [0.0, 2.95, 8.38], [1.48, 0.86, 8.13], [2.56, 2.72, 8.13], [3.63, 0.86, 8.14], [2.55, 1.48, 9.05], [1.26, 3.68, 8.52], [0.0, 1.5, 8.52], [3.85, 3.68, 8.52], [1.28, 3.69, 10.28], [2.56, 1.48, 10.45], [3.84, 3.69, 10.28], [0.0, 1.48, 10.28], [3.85, 2.22, 10.84], [0.0, 8.84, 10.75], [1.26, 2.22, 10.84], [2.56, 8.83, 10.84], [0.0, 0.0, 12.4], [3.83, 2.21, 12.4], [2.55, 0.0, 12.4], [1.28, 2.21, 12.4], [0.0, 2.95, 12.92], [1.28, 0.74, 12.92], [2.55, 2.95, 12.92], [3.83, 0.74, 12.92], [1.28, 0.74, 14.48], [0.0, 2.95, 14.48], [3.83, 0.74, 14.48], [2.55, 2.95, 14.48], [1.28, 3.68, 15.0], [2.55, 1.47, 15.0], [3.83, 3.68, 15.0], [0.0, 1.47, 15.0], [2.55, 1.47, 16.57], [1.28, 3.68, 16.57], [0.0, 1.47, 16.57], [3.83, 3.68, 16.57], [0.0, 0.0, 17.09], [3.83, 2.21, 17.09], [2.55, 0.0, 17.09], [1.28, 2.21, 17.09], [3.83, 2.21, 18.65], [2.55, 4.42, 18.65], [1.28, 2.21, 18.65], [5.11, 4.42, 18.65], [1.28, 0.74, 19.17], [0.0, 2.95, 19.17], [3.83, 0.74, 19.17], [2.55, 2.95, 19.17], [5.11, 2.95, 20.73], [1.28, 0.74, 20.73], [2.55, 2.95, 20.73], [3.83, 0.74, 20.73], [2.55, 1.47, 21.26], [1.28, 3.68, 21.26], [0.0, 1.47, 21.26], [3.83, 3.68, 21.26], [1.28, 3.69, 22.82], [2.55, 1.47, 22.82], [3.83, 3.69, 22.82], [5.1, 1.47, 22.82], [3.84, 2.22, 23.34], [2.55, 4.42, 23.32], [1.27, 2.22, 23.34], [0.0, 4.41, 23.34], [5.1, 8.84, 24.91], [3.75, 2.16, 24.9], [5.1, 4.49, 24.9], [1.34, 2.18, 24.89], [1.27, 0.74, 25.39], [2.55, 2.96, 25.39], [3.83, 0.73, 25.39], [0.0, 5.9, 7.05], [2.56, 7.37, 8.38], [4.03, 5.28, 8.13], [0.01, 7.14, 8.13], [1.07, 5.28, 8.14], [0.0, 5.9, 9.05], [3.82, 8.1, 8.52], [2.55, 5.92, 8.52], [1.3, 8.1, 8.52], [3.83, 8.11, 10.28], [0.0, 5.9, 10.45], [1.28, 8.11, 10.28], [2.55, 5.9, 10.28], [1.3, 6.65, 10.84], [2.56, 4.42, 10.75], [3.81, 6.64, 10.84], [0.01, 4.4, 10.84], [2.55, 4.42, 12.4], [1.28, 6.63, 12.4], [5.11, 4.42, 12.4], [3.83, 6.63, 12.4], [2.55, 7.37, 12.92], [3.83, 5.16, 12.92], [5.11, 7.37, 12.92], [1.28, 5.16, 12.92], [3.83, 5.16, 14.48], [2.55, 7.37, 14.48], [1.28, 5.16, 14.48], [5.11, 7.37, 14.48], [3.83, 8.11, 15.0], [0.0, 5.9, 15.0], [1.28, 8.11, 15.0], [2.55, 5.9, 15.0], [5.11, 5.9, 16.57], [3.83, 8.11, 16.57], [2.55, 5.9, 16.57], [1.28, 8.11, 16.57], [2.55, 4.42, 17.09], [1.28, 6.63, 17.09], [5.11, 4.42, 17.09], [3.83, 6.63, 17.09], [1.28, 6.63, 18.65], [0.0, 8.84, 18.65], [3.83, 6.63, 18.65], [2.55, 8.84, 18.65], [3.83, 5.16, 19.17], [2.55, 7.37, 19.17], [1.28, 5.16, 19.17], [5.11, 7.37, 19.17], [2.55, 7.37, 20.73], [3.83, 5.16, 20.73], [5.11, 7.37, 20.73], [1.28, 5.16, 20.73], [5.11, 5.9, 21.26], [3.83, 8.11, 21.26], [2.55, 5.9, 21.26], [1.28, 8.11, 21.26], [3.83, 8.11, 22.82], [0.0, 5.9, 22.82], [1.27, 8.11, 22.82], [2.55, 5.89, 22.82], [1.29, 6.64, 23.34], [5.11, -0.0, 23.32], [3.82, 6.64, 23.34], [2.55, 8.83, 23.34], [2.56, 4.42, 24.91], [1.21, 6.61, 24.89], [2.56, 0.07, 24.9], [3.91, 6.58, 24.9], [3.83, 5.15, 25.39], [5.11, 7.38, 25.39], [1.29, 5.16, 25.39], [1.28, 8.08, 37.72], [0.01, 5.87, 37.73], [2.56, 5.87, 37.73], [3.83, 8.09, 37.82], [3.83, 5.14, 35.64], [5.1, 7.35, 35.64], [2.56, 7.36, 35.64], [1.27, 5.15, 35.65], [1.28, 8.09, 33.57], [0.0, 5.88, 33.56], [2.55, 5.88, 33.56], [3.83, 8.08, 33.56], [3.83, 5.17, 31.47], [-0.0, 7.36, 31.47], [2.56, 7.36, 31.45], [1.28, 5.15, 31.47], [1.29, 8.09, 29.36], [5.11, 5.9, 29.39], [2.55, 5.91, 29.35], [3.83, 8.1, 29.4], [3.83, 5.16, 27.39], [0.0, 7.38, 27.38], [2.58, 7.38, 27.19], [1.27, 5.17, 27.33], [1.28, 3.66, 37.72], [0.01, 1.45, 37.73], [2.56, 1.45, 37.73], [3.83, 3.67, 37.82], [3.83, 0.72, 35.64], [5.1, 2.93, 35.64], [2.56, 2.94, 35.64], [1.27, 0.73, 35.65], [1.28, 3.67, 33.57], [0.0, 1.46, 33.56], [2.55, 1.46, 33.56], [3.83, 3.66, 33.56], [3.83, 0.74, 31.47], [-0.0, 2.94, 31.45], [2.56, 2.94, 31.47], [1.28, 0.73, 31.47], [1.27, 3.67, 29.36], [0.01, 1.48, 29.35], [2.55, 1.47, 29.39], [3.83, 3.68, 29.4], [3.83, 0.74, 27.39], [5.08, 2.96, 27.19], [2.55, 2.95, 27.38], [1.28, 0.75, 27.33]], "largest_force_eV_per_A": 0.058}, "notes_on_the_results": {"warnings": ["The slab of BN carries a field, by which its levels are put 0.88 eV higher at the interface than in its middle. The values are less sure for that.", "Alone, the slab of BN has states deep in its gap, as a face that isn't fully reconstructed does. Its bare levels, the dipole and the work may therefore be far from a real surface's, and so may the line-up where the crystals hardly bond.", "The comparison with measurements ranked the pairs of endings by their works of separation less the learned potential's costs of cutting their faces, and wasn't repeated with this ranking."]}, "run_times": ["structure search with the learned potential PET-MAD and D3 (192 atoms): 1,385 s on 16 vCPUs (AMD EPYC).", "r²SCAN+rVV10 potentials and edges of a bulk crystal in our DFT code (2 atoms): 5 s on 16 vCPUs (AMD EPYC).", "HSE06 band edges of a bulk crystal in our DFT code (2 atoms): 6 s on 16 vCPUs (AMD EPYC).", "r²SCAN+rVV10 relaxation of a slab in our DFT code (192 atoms): 3,664 s on 16 vCPUs (AMD EPYC).", "r²SCAN+rVV10 relaxation of a slab in our DFT code, 2 runs (192 atoms): 3,950 to 4,514 s each on 16 vCPUs (AMD EPYC).", "r²SCAN+rVV10 single point of a slab in our DFT code (192 atoms): 3,515 s on 16 vCPUs (AMD EPYC).", "r²SCAN+rVV10 relaxation of a slab in our DFT code, 4 runs (48 to 192 atoms): 54 to 524 s each on 16 vCPUs (AMD EPYC, Intel Xeon).", "r²SCAN+rVV10 single point of a slab in our DFT code, 4 runs (48 to 192 atoms): 56 to 681 s each on 16 vCPUs (AMD EPYC, Intel Xeon).", "r²SCAN+rVV10 single points of two or three slabs that differ in their far faces, for the ranking, in our DFT code (72 to 80 atoms): 107 s on 16 vCPUs (Intel Xeon).", "HSE06 band edges of BN, at listed points and over the zone, in our DFT code (2 atoms): 7 s on 16 vCPUs (AMD EPYC)."]}